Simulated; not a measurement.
{"property": "the binding of an adsorbed atom to a step, and its effect on the step's energy", "crystal": "fcc Cu", "terrace": "(111)", "step": "the B step (close-packed, with a triangular microfacet)", "guest": "B", "series": ["Adsorbed atoms at the B step (close-packed, with a triangular microfacet) on Cu(111), by the guest", "B adsorbed at steps, by the surface and its step"], "method": "Plane-wave PAW DFT in VASP 6.6.1, in r²SCAN+rVV10, PBEsol and RPBE, with the datasets B and Cu (made for PBE), a cutoff of 400 eV and 0.3 eV of first-order Methfessel–Paxton smearing, from which the energies are extrapolated to none. In rVV10, b is 11.95. PBEsol relaxed the atoms, keeping their symmetry, until no force passed 0.018 eV/Å, with rough real-space projectors and 8 k-points in the whole zone. Each method's energy is a single point on that structure, stretched to the method's own bulk lattice, on 18 k-points in PBEsol and as dense a mesh in the others. The runs have no spin. There is no spin–orbit, zero-point or thermal term. No reconstruction was tried, though some real faces and edges have one. The slab is a (332) vicinal face of 81 atoms, about 5 layers thick with its lowest 39 atoms held, whose terraces are 11.7 Å wide. It has one guest in each 7.6 Å along the steps. All sites share that cell and k-mesh, and the single points have a dipole correction.", "definitions": "The guest was relaxed from 4 hollow, bridge and top sites in the terrace's middle, and from 7 at the step: the hollows beside its edge or its foot, which is the lower terrace's first bare row, and the edge's bridges and tops. Of those starts, 4 were stopped after at most 15 steps, while still moving and over 0.5 eV above the lowest at the same place. Starts that ended alike are listed once, and one that slid to a repeat of a terrace's site nearer to a step is left out, though it can lie lower. Up to three sites at each place, within 0.15 eV of its lowest, then had each method's single point. No vibrations were calculated, so some sites may be saddles. Sites under the surface, at kinks or in place of a host's atom weren't tried, and may lie lower. The binding is the lowest energy in the terrace's middle less the lowest at the step, so a positive one means that the guest gathers at steps. The ratio of occupancies is the Boltzmann factor of that alone, for dilute guests in equilibrium. The change in the step's energy is for moving one guest from the terraces to each 7.6 Å of step. Distances are PBEsol's, with the edge and the terrace's plane taken at the unrelaxed sites, and neighbours' coordinates are along the step, across it towards the lower terrace, and up from the terrace. A change in the work function is from the clean slab's, is converged only to about 0.04 eV, and is left out where a run's density hadn't settled enough for that.", "known_errors": "This method missed our check against 30 observations of whether a guest gathers at steps, which asked it to beat always guessing steps. The sign of r²SCAN+rVV10's binding was right in 27 of the 29 that it was run on, and PBEsol's and RPBE's in 28 of 30, exactly as many as by that guess. Every wrong sign was that of a binding within about 0.06 eV of zero, and r²SCAN+rVV10's for Fe in Pt compared unlike magnetic states. The test is weak: only two of the observed guests stay on terraces, several were seen as rows and not as single atoms, and it doesn't test the binding's size. Those counts are for our usual k-mesh. On a denser one, r²SCAN+rVV10's binding of S on Cu(100) goes from just under zero to 0.02 eV, which makes that sign wrong too. The cell's size is the largest numerical error that we found. In PBEsol tests of guests on Cu, Mo and Ru, terraces about 1.5 times as wide moved the binding by 0.01 to 0.12 eV, which is 5 to 40% of those over 0.1 eV. From five to seven layers, that of Cu in Mo ranged from 0.30 to 0.35 eV. From five to eight, that of In in Cu fell from 0.13 to 0.09 eV, though on a denser k-mesh only from 0.11 to 0.10. Denser meshes moved four guests' bindings by at most 0.02 eV (17%), but that of S on a thinner slab of Cu(100) from 0.03 to 0.06 eV. For 40 guests on Cu and Ag that we chose for their sensitivity to the mesh, one 1.4 times as dense each way as our usual one moved the bindings by a median of 0.03 eV and by at most 0.05 eV, and those over 0.1 eV by 4 to 30%. On Al, a mesh 1.7 times as dense each way as our usual one moved them by up to 0.05 eV, which took that of Ag from 0.25 to 0.20 eV (20%). Relaxing in each method moved those of In and O on Cu, which have no spin, by under 0.01 eV (5%). In r²SCAN+rVV10 it lowered that of Mo in Cu, whose moment differs between methods, by 0.03 eV (19%). Randomly moved starts found no lower site in four cases.", "binding_to_the_step_eV": {"r²SCAN+rVV10": 0.87, "PBEsol": 0.91, "RPBE": 0.75}, "agreement": "The methods agree on its sign, and their range is 19% of their mean.", "lowest_at_the_step": {"r²SCAN+rVV10": "site 4", "PBEsol": "site 4", "RPBE": "site 4"}, "check_of_the_k_mesh": "On the relaxations' mesh, which is about 1.5 times as coarse each way, PBEsol's binding changes by -70 meV (8%), and its energies relative to the terrace by up to 76 meV.", "log10_of_the_ratio_of_the_best_step_site's_occupancy_to_the_best_terrace_site's": {"25 °C": {"r²SCAN+rVV10": 14.7, "PBEsol": 15.3, "RPBE": 12.6}, "200 °C": {"r²SCAN+rVV10": 9.3, "PBEsol": 9.6, "RPBE": 7.9}, "400 °C": {"r²SCAN+rVV10": 6.5, "PBEsol": 6.8, "RPBE": 5.6}}, "change_in_the_step's_energy_at_this_coverage_meV_per_ang": {"r²SCAN+rVV10": -115, "PBEsol": -120, "RPBE": -96}, "clean_step_energy_from_thicker_slabs_meV_per_ang": {"r²SCAN+rVV10": 125, "PBEsol": 119, "RPBE": 84}, "sites": [{"site": 1, "place": "on the terrace", "nearest_atoms": "4 Cu of the terrace at 1.86 to 2.18 Å", "above_the_terrace's_plane_ang": 1.02, "energy_relative_to_the_lowest_on_the_terrace_eV": {"r²SCAN+rVV10": 0.0, "PBEsol": 0.0, "RPBE": 0.0}, "change_in_the_work_function_eV": {"PBEsol": 0.06}, "neighbours_from_the_guest_ang": ["Cu -1.48 0.00 -1.13", "Cu 1.48 0.00 -1.13", "Cu 0.00 -1.98 -0.84", "Cu 0.00 2.00 -0.88", "Cu 0.00 0.70 -3.12"]}, {"site": 2, "place": "on the terrace, in an hcp hollow", "nearest_atoms": "3 Cu of the terrace at 1.90 to 1.92 Å", "above_the_terrace's_plane_ang": 1.1, "energy_relative_to_the_lowest_on_the_terrace_eV": {"r²SCAN+rVV10": 0.02, "PBEsol": 0.03, "RPBE": 0.05}, "change_in_the_work_function_eV": {"PBEsol": 0.08}}, {"site": 3, "place": "on the terrace, in an fcc hollow", "nearest_atoms": "3 Cu of the terrace at 1.91 to 1.92 Å", "above_the_terrace's_plane_ang": 1.14, "energy_relative_to_the_lowest_on_the_terrace_eV": {"r²SCAN+rVV10": 0.0, "PBEsol": 0.01, "RPBE": 0.03}, "change_in_the_work_function_eV": {"PBEsol": 0.09}}, {"site": 4, "place": "at the step", "nearest_atoms": "1 Cu of the foot at 1.96 Å, 2 Cu of the edge at 2.08 Å and 2 Cu of the terrace at 2.08 Å", "beyond_the_edge_ang": 1.75, "above_the_edge_ang": -0.64, "energy_relative_to_the_lowest_on_the_terrace_eV": {"r²SCAN+rVV10": -0.87, "PBEsol": -0.91, "RPBE": -0.75}, "change_in_the_work_function_eV": {"PBEsol": 0.13}, "neighbours_from_the_guest_ang": ["Cu 0.00 -1.07 -1.65", "Cu 1.23 1.15 -1.22", "Cu 1.23 -1.61 0.47", "Cu -1.23 1.15 -1.22", "Cu -1.23 -1.61 0.47", "Cu 2.55 -0.95 -1.47", "Cu -2.55 -0.95 -1.47"]}, {"site": 5, "place": "at the step", "nearest_atoms": "1 Cu of the edge at 1.93 Å, 1 Cu of the terrace at 1.93 Å and 2 Cu of the foot at 2.02 Å", "beyond_the_edge_ang": 1.63, "above_the_edge_ang": -0.75, "energy_above_this_place's_lowest_in_the_relaxations_eV": {"PBEsol": 0.26}}, {"site": 6, "place": "at the step, in an fcc hollow", "nearest_atoms": "1 Cu of the terrace at 1.90 Å and 2 Cu of the edge at 1.93 Å", "beyond_the_edge_ang": -0.79, "above_the_edge_ang": 1.09, "energy_above_this_place's_lowest_in_the_relaxations_eV": {"PBEsol": 0.97}}], "clean_slab_in_PBEsol": {"work_function_eV": 4.74, "atom_of_the_terrace": {"neighbours_within_3.0_ang": 9, "filled_d_states'_centre_relative_to_the_Fermi_level_eV": -2.63}, "atom_of_the_foot": {"neighbours_within_3.0_ang": 11, "filled_d_states'_centre_relative_to_the_Fermi_level_eV": -2.85}, "atom_of_the_edge": {"neighbours_within_3.0_ang": 7, "filled_d_states'_centre_relative_to_the_Fermi_level_eV": -2.46}}, "bulk_lattices_ang": {"r²SCAN+rVV10": {"a": 3.571}, "PBEsol": {"a": 3.57}, "RPBE": {"a": 3.677}}, "run_times": ["r²SCAN+rVV10 fit of a bulk lattice, in VASP (1 atoms): 269 s on 16 vCPUs (AMD EPYC).", "PBEsol fit of a bulk lattice, in VASP (1 atoms): 50 s on 16 vCPUs (AMD EPYC).", "RPBE fit of a bulk lattice, in VASP (1 atoms): 55 s on 16 vCPUs (AMD EPYC).", "PBEsol relaxation of a slab, in VASP (27 atoms): 444 s on 16 vCPUs (AMD EPYC).", "PBEsol relaxation of a slab, in VASP, 7 runs (82 atoms): 275 to 1,417 s each on 32 vCPUs (AMD EPYC, Intel Xeon).", "PBEsol relaxation of a slab, in VASP, which ended unfinished, 6 runs (82 atoms): 1,219 to 1,939 s each on 32 vCPUs (AMD EPYC).", "PBEsol single point of a slab, in VASP, 6 runs (81 to 82 atoms): 619 to 3,317 s each on 32 vCPUs (AMD EPYC).", "r²SCAN+rVV10 single point of a slab, in VASP, 4 runs (82 atoms): 1,212 to 1,470 s each on 32 vCPUs (AMD EPYC).", "RPBE single point of a slab, in VASP, 4 runs (82 atoms): 979 to 1,301 s each on 32 vCPUs (AMD EPYC)."]}